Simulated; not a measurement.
{"material": "P-3m1 CaMg₂N₂(0001) on F-43m BN(110)", "family": "junctions of semiconductors and insulators", "design": {"substrate": "BN F-43m", "film": "CaMg2N2", "fit": 1}, "method": "One abrupt interface between two stoichiometric slabs in vacuum, at 0 K, with the film strained to the substrate. Indices are on the axes of each space group's standard setting. Each crystal was relaxed beforehand in r²SCAN+rVV10 in VASP. The learned potential PET-MAD ranked its faces and endings, and with D3 chose the arrangement, and but for magnetic metals and some other magnets set the film's thinning and inner displacements and each slab's far face, which DFT holds as they are. r²SCAN+rVV10 in our DFT code (PAW, 480 eV, dipole correction) relaxed up to 6 Å on each side of the interface, and the same atoms of each slab alone, for up to three pairs of endings. The values are those of the pair with the highest work of separation less the cost of its two cuts, which is the potential's less what the bare slabs gain in DFT. Band edges are those of the unstrained bulk crystals in HSE06, plus any spin–orbit shift from r²SCAN in VASP, lined up by the atoms' potentials in each slab's middle, and followed to the interface along any field there.", "check_against_measurements": {"summary": "The valence offsets were compared with published measurements on 103 pairs, whatever face was measured, and the conduction offsets on 40, many of them derived from measured gaps. They were 0.91 and 0.93 eV off (root mean square). Half of the valence offsets were within 0.38 eV, but 19 missed by over 1 eV, and the worst by 3.9 eV. Sorted afterwards, those with a face that is said to be made neutral by a partly filled plane, or with a warning of a field, did no better than predicting no change, and those with a gap of over 6 eV were about 1.2 eV off. The work and the dipole are unchecked. About a fifth of the library was added after this comparison: most of its magnets, ordered alloys and semimetals, every crystal of over 24 atoms, and those with Pr, Nd or a noble gas.", "properties": {"valence offset": {"bar": "missed, with a mean error in a change of 0.92 eV, against a bar of 0.35 and 1.76 for predicting no change", "least_change_taken_as_resolved": "0.95 eV"}, "conduction offset": {"bar": "missed, with a mean error in a change of 0.70 eV, against a bar of 0.35 and 1.42 for predicting no change", "least_change_taken_as_resolved": "0.95 eV"}}}, "known_limit": "Our DFT code often warns that a k-mesh, which is shifted off Γ, lacks the crystal's symmetry. For 107 bulk crystals with that warning, the HSE06 gaps were within 0.1 eV of VASP's. Its effect on the slabs is untested.", "warnings": ["Nothing tests how far the two crystals would react in time, or whether this interface could be grown. Other faces, endings or oxygen contents can give very different values."], "substrate": {"formula": "BN", "space_group": "F-43m", "lattice_lengths_A": [3.611, 3.611, 3.611], "face": "(110)", "cells_in_the_ending": 1, "outer_planes_before_relaxing": "BN, BN at 1.3 Å, BN at 2.6 Å", "on_the_relaxed_bare_face": "each element's outermost atom lies at a depth of 0.0 Å for N and 0.2 Å for B", "hse06_gap_eV": 5.79, "r2scan_rvv10_gap_without_spin_orbit_coupling_eV": 4.96, "spin_orbit_coupling_included": false, "bare_ionisation_energy_eV": 7.96, "bare_electron_affinity_eV": 2.17}, "film": {"formula": "CaMg2N2", "space_group": "P-3m1", "lattice_lengths_A": [3.523, 3.523, 6.041], "face": "(0001)", "cells_in_the_ending": 1, "outer_planes_before_relaxing": "Mg, N at 0.6 Å, Ca at 2.2 Å", "on_the_relaxed_bare_face": "each element's outermost atom lies at a depth of 0.0 Å for Mg, 0.6 Å for N and 2.2 Å for Ca", "note": "The lattice lengths are the unstrained crystal's, and the bare levels the strained film's.", "hse06_gap_eV": 3.31, "r2scan_rvv10_gap_without_spin_orbit_coupling_eV": 2.78, "spin_orbit_coupling_included": false, "bare_ionisation_energy_eV": 3.77, "bare_electron_affinity_eV": 0.47}, "fit": "6 cells of CaMg₂N₂(0001) on 7 of BN(110), with [11-20] along [001], in 64.5 Å² and 244 atoms; the film is strained by +2.5% and −2.4% in the plane and +0.1% along its normal", "values": {"valence_offset_eV": 2.58, "conduction_offset_eV": 0.09, "work_of_separation_J_per_m2": 0.84, "shortest_distance_across_A": 1.45, "interface_dipole_eV": -1.61, "alignment": "between types I and II, as the two conduction edges are nearly level"}, "standard_errors": {}, "definitions": {"valence_offset_eV": "The film's valence edge less the substrate's.", "conduction_offset_eV": "The film's conduction edge less the substrate's.", "work_of_separation_J_per_m2": "The energy to part the interface into two relaxed slabs, with the film still strained.", "shortest_distance_across_A": "The shortest distance between an atom of the substrate and one of the film.", "interface_dipole_eV": "How far joining raises the film's levels against the substrate's, from where a common vacuum level puts them."}, "search": ["the learned potential PET-MAD, with D3's dispersion, relaxed 32 placings, and has a work of separation of 0.95 J/m² for this one", "BN ends, before relaxing and in one cell of its face, in BN, BN at 1.3 Å, BN at 2.6 Å", "CaMg₂N₂ ends, before relaxing and in one cell of its face, in Mg, N at 0.6 Å, Ca at 2.2 Å"], "other_endings": [], "bonding": "shortest distance across 1.45 Å (N–B, the film's atom first); contacts within 1.17 times their covalent radii and 0.7 Å of both atoms' shortest: N–B 1.5 per nm² at 1.45 Å, Mg–N 4.6 per nm² at 2.24–2.30 Å, Mg–B 1.5 per nm² at 2.49 Å", "structure": {"cell_A": [[0.0, 3.611, 0.0], [-17.871, 0.0, 0.0], [0.0, 0.0, 44.8]], "symbols": "B N B N B N B N B N B N B N B N B N B N B N B N B N B N B N B N B N B N B N B N B N B N B N B N B N B N B N B N B N B N B N B N B N B N B N B N B N B N B N B N B N B N B N B N B N B N B N B N B N B N B N B N B N B N B N B N B N B N B N B N B N B N B N B N B N B N B N B N B N B N B N B N B N B N B N B N B N Mg N Ca N Mg Mg N Ca N Mg Mg N Ca N Mg Mg N Ca N Mg Mg N Ca N Mg Mg N Ca N Mg Mg N Ca N Mg Mg N Ca N Mg Mg N Ca N Mg Mg N Ca N Mg Mg N Ca N Mg Mg N Ca N Mg Mg N Ca N Mg Mg N Ca N Mg Mg N Ca N Mg Mg N Ca N Mg Mg N Ca N Mg Mg N Ca N Mg", "substrate_atoms": 154, "positions_from_the_learned_potential_A": [[-15.32, 3.42, 6.82], [-14.04, 2.76, 6.6], [-14.04, 1.8, 7.83], [-15.32, 0.92, 7.84], [-15.32, 3.61, 9.17], [-14.04, 2.71, 9.15], [-14.04, 1.81, 10.42], [-15.32, 0.9, 10.42], [-15.32, 3.61, 11.7], [-14.04, 2.71, 11.7], [-14.04, 1.81, 12.97], [-15.32, 0.9, 12.97], [-15.32, 0.0, 14.25], [-14.04, 2.71, 14.25], [-14.04, 1.81, 15.53], [-15.32, 0.9, 15.53], [-15.32, 3.61, 16.77], [-14.04, 2.71, 16.81], [-14.03, 1.81, 18.1], [-15.32, 0.94, 18.12], [-15.32, 3.45, 19.13], [-14.02, 2.81, 19.38], [-12.77, 3.42, 6.82], [-11.49, 2.76, 6.6], [-11.49, 1.8, 7.83], [-12.77, 0.92, 7.84], [-12.76, 3.61, 9.17], [-11.49, 2.71, 9.15], [-11.49, 1.81, 10.42], [-12.77, 0.9, 10.42], [-12.77, 3.61, 11.7], [-11.49, 2.71, 11.7], [-11.49, 1.81, 12.97], [-12.77, 0.9, 12.97], [-12.77, 0.0, 14.25], [-11.49, 2.71, 14.25], [-11.49, 1.81, 15.53], [-12.77, 0.9, 15.53], [-12.76, 3.61, 16.76], [-11.48, 2.71, 16.8], [-11.48, 1.81, 18.07], [-12.75, 0.94, 18.11], [-12.74, 3.45, 19.11], [-11.47, 2.76, 19.36], [-10.21, 3.42, 6.82], [-8.94, 2.76, 6.6], [-8.94, 1.8, 7.83], [-10.21, 0.92, 7.84], [-10.21, 3.61, 9.17], [-8.94, 2.71, 9.15], [-8.94, 1.81, 10.42], [-10.21, 0.9, 10.42], [-10.21, 3.61, 11.7], [-8.94, 2.71, 11.7], [-8.94, 1.81, 12.97], [-10.21, 0.9, 12.97], [-10.21, 0.0, 14.25], [-8.94, 2.71, 14.25], [-8.94, 1.81, 15.53], [-10.21, 0.9, 15.53], [-10.21, 3.61, 16.76], [-8.93, 2.71, 16.8], [-8.93, 1.81, 18.08], [-10.21, 0.94, 18.1], [-10.2, 3.44, 19.1], [-8.93, 2.79, 19.35], [-7.66, 3.42, 6.82], [-6.38, 2.76, 6.6], [-6.38, 1.8, 7.83], [-7.66, 0.92, 7.84], [-7.66, 3.61, 9.17], [-6.38, 2.71, 9.15], [-6.38, 1.81, 10.42], [-7.66, 0.9, 10.42], [-7.66, 3.61, 11.7], [-6.38, 2.71, 11.7], [-6.38, 1.81, 12.97], [-7.66, 0.9, 12.97], [-7.66, 0.0, 14.25], [-6.38, 2.71, 14.25], [-6.38, 1.81, 15.53], [-7.66, 0.9, 15.53], [-7.66, 0.0, 16.76], [-6.38, 2.71, 16.8], [-6.39, 1.81, 18.08], [-7.66, 0.94, 18.08], [-7.66, 3.45, 19.07], [-6.4, 2.78, 19.34], [-5.11, 3.42, 6.82], [-3.83, 2.76, 6.6], [-3.83, 1.8, 7.83], [-5.11, 0.92, 7.84], [-5.11, 3.61, 9.17], [-3.83, 2.71, 9.15], [-3.83, 1.81, 10.42], [-5.11, 0.9, 10.42], [-5.11, 3.61, 11.7], [-3.83, 2.71, 11.7], [-3.83, 1.81, 12.97], [-5.11, 0.9, 12.97], [-5.11, 0.0, 14.25], [-3.83, 2.71, 14.25], [-3.83, 1.81, 15.53], [-5.11, 0.9, 15.53], [-5.11, 3.61, 16.76], [-3.83, 2.71, 16.81], [-3.84, 1.81, 18.08], [-5.12, 0.94, 18.1], [-5.13, 3.45, 19.11], [-3.86, 2.78, 19.37], [-2.55, 3.42, 6.82], [-1.28, 2.76, 6.6], [-1.28, 1.8, 7.83], [-2.55, 0.92, 7.84], [-2.55, 3.61, 9.17], [-1.28, 2.71, 9.15], [-1.28, 1.81, 10.42], [-2.55, 0.9, 10.42], [-2.55, 3.61, 11.7], [-1.28, 2.71, 11.7], [-1.28, 1.81, 12.97], [-2.55, 0.9, 12.97], [-2.55, 0.0, 14.25], [-1.28, 2.71, 14.25], [-1.28, 1.81, 15.53], [-2.55, 0.9, 15.53], [-2.56, 3.61, 16.77], [-1.28, 2.71, 16.82], [-1.29, 1.81, 18.11], [-2.57, 0.94, 18.11], [-2.58, 3.45, 19.11], [-1.3, 2.8, 19.39], [-0.0, 3.42, 6.82], [-16.6, 2.76, 6.6], [-16.6, 1.8, 7.83], [-0.0, 0.92, 7.84], [-17.87, 3.61, 9.17], [-16.6, 2.71, 9.15], [-16.59, 1.81, 10.42], [-17.87, 0.9, 10.42], [0.0, 3.61, 11.7], [-16.59, 2.71, 11.7], [-16.59, 1.81, 12.97], [-17.87, 0.9, 12.97], [0.0, 0.0, 14.25], [-16.59, 2.71, 14.25], [-16.59, 1.81, 15.53], [0.0, 0.9, 15.53], [-0.01, 3.61, 16.77], [-16.6, 2.72, 16.81], [-16.6, 1.81, 18.09], [-0.0, 0.94, 18.13], [-0.0, 3.45, 19.16], [-16.59, 2.77, 19.39], [-2.94, 1.59, 38.2], [-1.96, 3.39, 37.61], [-3.9, 3.4, 36.0], [-2.85, 1.59, 34.37], [-1.89, 3.4, 33.83], [-2.84, 1.59, 32.14], [-1.88, 3.4, 31.58], [-3.84, 3.4, 29.96], [-2.83, 1.59, 28.34], [-1.87, 3.4, 27.78], [-2.81, 1.6, 26.07], [-1.85, 3.4, 25.59], [-3.76, 3.42, 23.88], [-2.73, 1.53, 22.41], [-1.73, 3.3, 21.7], [-17.83, 3.39, 38.2], [-16.85, 1.59, 37.61], [-0.92, 1.59, 36.0], [-17.75, 3.4, 34.37], [-16.79, 1.59, 33.83], [-17.73, 3.4, 32.14], [-16.77, 1.59, 31.58], [-0.86, 1.59, 29.96], [-17.72, 3.4, 28.34], [-16.76, 1.59, 27.78], [-17.71, 3.39, 26.08], [-16.75, 1.59, 25.59], [-0.78, 1.56, 23.89], [-17.64, 3.45, 22.38], [-16.66, 1.69, 21.64], [-14.85, 1.59, 38.2], [-13.87, 3.39, 37.61], [-15.82, 3.4, 36.0], [-14.77, 1.59, 34.37], [-13.81, 3.4, 33.83], [-14.75, 1.59, 32.14], [-13.79, 3.4, 31.58], [-15.76, 3.4, 29.96], [-14.75, 1.59, 28.34], [-13.79, 3.4, 27.78], [-14.73, 1.6, 26.07], [-13.78, 3.4, 25.59], [-15.7, 3.42, 23.88], [-14.7, 1.54, 22.4], [-13.73, 3.31, 21.71], [-11.87, 3.39, 38.2], [-10.9, 1.59, 37.61], [-12.84, 1.59, 36.0], [-11.79, 3.4, 34.37], [-10.83, 1.59, 33.83], [-11.77, 3.4, 32.14], [-10.81, 1.59, 31.58], [-12.78, 1.59, 29.96], [-11.77, 3.4, 28.34], [-10.81, 1.59, 27.78], [-11.75, 3.39, 26.07], [-10.79, 1.59, 25.58], [-12.72, 1.57, 23.9], [-11.73, 3.44, 22.41], [-10.76, 1.68, 21.67], [-8.89, 1.59, 38.2], [-7.92, 3.39, 37.61], [-9.86, 3.4, 36.0], [-8.81, 1.59, 34.37], [-7.85, 3.4, 33.83], [-8.79, 1.59, 32.14], [-7.83, 3.4, 31.58], [-9.8, 3.4, 29.96], [-8.79, 1.59, 28.34], [-7.83, 3.4, 27.78], [-8.77, 1.6, 26.06], [-7.81, 3.4, 25.58], [-9.74, 3.42, 23.88], [-8.74, 1.54, 22.38], [-7.73, 3.32, 21.71], [-5.91, 3.39, 38.2], [-4.94, 1.59, 37.61], [-6.88, 1.59, 36.0], [-5.83, 3.4, 34.37], [-4.87, 1.59, 33.83], [-5.82, 3.4, 32.14], [-4.86, 1.59, 31.58], [-6.82, 1.59, 29.96], [-5.81, 3.4, 28.34], [-4.85, 1.59, 27.78], [-5.79, 3.39, 26.07], [-4.83, 1.59, 25.58], [-6.73, 1.57, 23.87], [-5.72, 3.45, 22.39], [-4.69, 1.69, 21.66]], "relaxed_positions_A": [[-15.32, 3.42, 6.82], [-14.04, 2.76, 6.6], [-14.04, 1.8, 7.83], [-15.32, 0.92, 7.84], [-15.32, 3.61, 9.17], [-14.04, 2.71, 9.15], [-14.04, 1.81, 10.42], [-15.32, 0.9, 10.42], [-15.32, 3.61, 11.7], [-14.04, 2.71, 11.7], [-14.04, 1.81, 12.97], [-15.32, 0.9, 12.97], [-15.32, 0.0, 14.25], [-14.04, 2.71, 14.25], [-14.04, 1.81, 15.53], [-15.32, 0.9, 15.53], [-15.34, 3.6, 16.8], [-14.04, 2.69, 16.82], [-14.05, 1.77, 18.14], [-15.33, 0.88, 18.13], [-15.35, 3.39, 19.18], [-14.01, 2.76, 19.4], [-12.77, 3.42, 6.82], [-11.49, 2.76, 6.6], [-11.49, 1.8, 7.83], [-12.77, 0.92, 7.84], [-12.76, 3.61, 9.17], [-11.49, 2.71, 9.15], [-11.49, 1.81, 10.42], [-12.77, 0.9, 10.42], [-12.77, 3.61, 11.7], [-11.49, 2.71, 11.7], [-11.49, 1.81, 12.97], [-12.77, 0.9, 12.97], [-12.77, 0.0, 14.25], [-11.49, 2.71, 14.25], [-11.49, 1.81, 15.53], [-12.77, 0.9, 15.53], [-12.77, 3.59, 16.78], [-11.48, 2.7, 16.8], [-11.48, 1.79, 18.1], [-12.75, 0.91, 18.11], [-12.74, 3.42, 19.15], [-11.45, 2.73, 19.35], [-10.21, 3.42, 6.82], [-8.94, 2.76, 6.6], [-8.94, 1.8, 7.83], [-10.21, 0.92, 7.84], [-10.21, 3.61, 9.17], [-8.94, 2.71, 9.15], [-8.94, 1.81, 10.42], [-10.21, 0.9, 10.42], [-10.21, 3.61, 11.7], [-8.94, 2.71, 11.7], [-8.94, 1.81, 12.97], [-10.21, 0.9, 12.97], [-10.21, 0.0, 14.25], [-8.94, 2.71, 14.25], [-8.94, 1.81, 15.53], [-10.21, 0.9, 15.53], [-10.21, 3.6, 16.77], [-8.94, 2.7, 16.79], [-8.92, 1.79, 18.1], [-10.2, 0.91, 18.1], [-10.19, 3.43, 19.12], [-8.91, 2.77, 19.33], [-7.66, 3.42, 6.82], [-6.38, 2.76, 6.6], [-6.38, 1.8, 7.83], [-7.66, 0.92, 7.84], [-7.66, 3.61, 9.17], [-6.38, 2.71, 9.15], [-6.38, 1.81, 10.42], [-7.66, 0.9, 10.42], [-7.66, 3.61, 11.7], [-6.38, 2.71, 11.7], [-6.38, 1.81, 12.97], [-7.66, 0.9, 12.97], [-7.66, 0.0, 14.25], [-6.38, 2.71, 14.25], [-6.38, 1.81, 15.53], [-7.66, 0.9, 15.53], [-7.66, -0.01, 16.76], [-6.38, 2.7, 16.78], [-6.38, 1.79, 18.08], [-7.65, 0.92, 18.07], [-7.64, 3.44, 19.07], [-6.4, 2.75, 19.31], [-5.11, 3.42, 6.82], [-3.83, 2.76, 6.6], [-3.83, 1.8, 7.83], [-5.11, 0.92, 7.84], [-5.11, 3.61, 9.17], [-3.83, 2.71, 9.15], [-3.83, 1.81, 10.42], [-5.11, 0.9, 10.42], [-5.11, 3.61, 11.7], [-3.83, 2.71, 11.7], [-3.83, 1.81, 12.97], [-5.11, 0.9, 12.97], [-5.11, 0.0, 14.25], [-3.83, 2.71, 14.25], [-3.83, 1.81, 15.53], [-5.11, 0.9, 15.53], [-5.1, 3.59, 16.77], [-3.84, 2.7, 16.8], [-3.82, 1.78, 18.11], [-5.11, 0.91, 18.09], [-5.11, 3.42, 19.11], [-3.86, 2.75, 19.35], [-2.55, 3.42, 6.82], [-1.28, 2.76, 6.6], [-1.28, 1.8, 7.83], [-2.55, 0.92, 7.84], [-2.55, 3.61, 9.17], [-1.28, 2.71, 9.15], [-1.28, 1.81, 10.42], [-2.55, 0.9, 10.42], [-2.55, 3.61, 11.7], [-1.28, 2.71, 11.7], [-1.28, 1.81, 12.97], [-2.55, 0.9, 12.97], [-2.55, 0.0, 14.25], [-1.28, 2.71, 14.25], [-1.28, 1.81, 15.53], [-2.55, 0.9, 15.53], [-2.54, 3.6, 16.78], [-1.29, 2.72, 16.81], [-1.23, 1.79, 18.14], [-2.55, 0.9, 18.1], [-2.55, 3.42, 19.12], [-1.35, 2.69, 19.46], [-0.0, 3.42, 6.82], [-16.6, 2.76, 6.6], [-16.6, 1.8, 7.83], [-0.0, 0.92, 7.84], [-17.87, 3.61, 9.17], [-16.6, 2.71, 9.15], [-16.59, 1.81, 10.42], [-17.87, 0.9, 10.42], [0.0, 3.61, 11.7], [-16.59, 2.71, 11.7], [-16.59, 1.81, 12.97], [-17.87, 0.9, 12.97], [0.0, 0.0, 14.25], [-16.59, 2.71, 14.25], [-16.59, 1.81, 15.53], [0.0, 0.9, 15.53], [-0.0, 3.65, 16.86], [-16.58, 2.72, 16.81], [-16.66, 1.79, 18.13], [-0.0, 0.97, 18.05], [-0.05, 3.06, 20.11], [-16.56, 2.64, 19.48], [-3.19, 1.33, 38.18], [-2.22, 3.14, 37.59], [-4.16, 3.14, 35.99], [-3.11, 1.34, 34.36], [-2.15, 3.14, 33.81], [-3.1, 1.34, 32.12], [-2.13, 3.14, 31.57], [-4.1, 3.14, 29.95], [-3.09, 1.34, 28.33], [-2.13, 3.14, 27.77], [-3.09, 1.34, 26.07], [-2.07, 3.14, 25.46], [-4.08, 3.17, 23.9], [-3.0, 1.24, 22.39], [-2.19, 2.99, 21.55], [-18.09, 3.14, 38.18], [-17.11, 1.33, 37.59], [-1.18, 1.34, 35.99], [-18.01, 3.14, 34.36], [-17.04, 1.34, 33.81], [-17.99, 3.14, 32.12], [-17.03, 1.34, 31.57], [-1.12, 1.34, 29.95], [-17.98, 3.14, 28.33], [-17.02, 1.34, 27.77], [-17.95, 3.13, 26.05], [-17.02, 1.32, 25.44], [-1.15, 1.25, 23.89], [-17.89, 3.33, 21.53], [-16.65, 1.45, 21.38], [-15.11, 1.33, 38.18], [-14.13, 3.14, 37.59], [-16.07, 3.14, 35.99], [-15.03, 1.34, 34.36], [-14.07, 3.14, 33.81], [-15.01, 1.34, 32.12], [-14.05, 3.14, 31.57], [-16.02, 3.14, 29.95], [-15.0, 1.34, 28.33], [-14.04, 3.14, 27.77], [-14.99, 1.34, 26.07], [-14.05, 3.15, 25.54], [-15.85, 3.17, 23.89], [-14.92, 1.3, 22.4], [-13.91, 3.06, 21.67], [-12.13, 3.14, 38.18], [-11.15, 1.33, 37.59], [-13.09, 1.34, 35.99], [-12.05, 3.14, 34.36], [-11.09, 1.34, 33.81], [-12.03, 3.14, 32.12], [-11.07, 1.34, 31.57], [-13.04, 1.34, 29.95], [-12.02, 3.14, 28.33], [-11.06, 1.34, 27.77], [-12.01, 3.14, 26.08], [-11.06, 1.34, 25.54], [-12.94, 1.33, 23.9], [-11.98, 3.24, 22.39], [-11.0, 1.47, 21.69], [-9.15, 1.33, 38.18], [-8.18, 3.14, 37.59], [-10.12, 3.14, 35.99], [-9.07, 1.34, 34.36], [-8.11, 3.14, 33.81], [-9.05, 1.34, 32.12], [-8.09, 3.14, 31.57], [-10.06, 3.14, 29.95], [-9.05, 1.34, 28.33], [-8.09, 3.14, 27.77], [-9.04, 1.35, 26.08], [-8.07, 3.15, 25.54], [-10.01, 3.2, 23.9], [-9.0, 1.29, 22.35], [-8.03, 3.06, 21.71], [-6.17, 3.14, 38.18], [-5.2, 1.33, 37.59], [-7.14, 1.34, 35.99], [-6.09, 3.14, 34.36], [-5.13, 1.34, 33.81], [-6.07, 3.14, 32.12], [-5.11, 1.34, 31.57], [-7.08, 1.34, 29.95], [-6.07, 3.14, 28.33], [-5.11, 1.34, 27.77], [-6.06, 3.14, 26.08], [-5.08, 1.34, 25.55], [-7.04, 1.31, 23.89], [-5.99, 3.21, 22.39], [-5.02, 1.43, 21.72]], "largest_force_eV_per_A": 0.083}, "run_times": ["structure search with the learned potential PET-MAD and D3 (244 atoms): 719 s on 16 vCPUs (AMD EPYC).", "r²SCAN+rVV10 potentials and edges of a bulk crystal in our DFT code, 2 runs (2 to 5 atoms): 5 s each on 16 vCPUs (AMD EPYC).", "HSE06 band edges of a bulk crystal in our DFT code, 2 runs (2 to 5 atoms): 5 to 6 s each on 16 vCPUs (AMD EPYC).", "r²SCAN+rVV10 relaxation of a slab in our DFT code, 5 runs (90 to 244 atoms): 146 to 3,669 s each on 16 vCPUs (Intel Xeon).", "r²SCAN+rVV10 single point of a slab in our DFT code, 3 runs (90 to 244 atoms): 64 to 239 s each on 16 vCPUs (Intel Xeon)."]}